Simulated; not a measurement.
{"formula": "LaAuGa3", "space_group": "I-4m2", "property": "Bader charges", "method": {"name": "r²SCAN, with Bader's analysis of the density", "program": "our DFT code", "known_error": "In our tests on over 100 crystals, our DFT code's and VASP's mean charges of an element differed by 0.01 e in the median, and by about 0.3 e at most, in perchlorates, where our DFT code's match a calculation with all the electrons."}, "notes": ["Sites are numbered by element in the order of the structure's list, and are given only where an element's atoms differ by 0.05 e or more.", "A Bader charge is not an oxidation state: in a salt it's usually smaller, and in an alloy it also counts how the atoms share the space.", "Our own script averages the atoms' charges, and gives any maximum of the density on a bond between two like atoms of a non-metal or metalloid to those atoms.", "Electrons between the atoms, as in an electride, count as an atom's unless the density has a maximum there.", "The values leave out spin–orbit coupling."], "structure": {"cell": {"a": 4.342, "c": 10.769}, "sites": [["La", "2a", 0, 0, 0], ["Au", "2c", 0, 0.5, 0.25], ["Ga", "2d", 0, 0.5, 0.75], ["Ga", "4e", 0, 0, 0.3845]], "relaxed_in": "r²SCAN", "starting_structure": "a guess, made by putting other elements into another crystal's structure, and relaxing or resizing it with learned potentials"}, "values": {"mean_charges_e": {"La": 1.52, "Au": -1.09, "Ga": -0.14}, "charges_of_unlike_sites_e": {"Ga1": -0.07, "Ga2": -0.18}, "mean_basin_volumes_Å3": {"La": 22.8, "Au": 24.7, "Ga": 18.0}}, "ground_state": {"method": "r²SCAN", "program": "our DFT code", "energy_above_hull_meV_per_atom": 27, "magnetic_order": "none"}, "notes_on_the_results": {"notes": ["The remaining notes are on the crystal's structure and ground state.", "The crystal lies 27 meV per atom above another structure of this formula, one built by analogy with a form of PrAuGa₃, in space group I4mm."]}, "run_times": {"this_property": ["Our DFT code, r²SCAN single point with Bader charges (5 atoms, 864 k-points): 28 s on 4 vCPUs (Intel Xeon)."]}}